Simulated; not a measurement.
{"formula": "La4NiAg3", "space_group": "Pmm2", "property": "Bader charges", "method": {"name": "r²SCAN, with Bader's analysis of the density", "program": "our DFT code", "known_error": "In our tests on over 100 crystals, our DFT code's and VASP's mean charges of an element differed by 0.01 e in the median, and by about 0.3 e at most, in perchlorates, where our DFT code's match a calculation with all the electrons."}, "notes": ["Sites are numbered by element in the order of the structure's list, and are given only where an element's atoms differ by 0.05 e or more.", "A Bader charge is not an oxidation state: in a salt it's usually smaller, and in an alloy it also counts how the atoms share the space.", "Our own script averages the atoms' charges, and gives any maximum of the density on a bond between two like atoms of a non-metal or metalloid to those atoms.", "Electrons between the atoms, as in an electride, count as an atom's unless the density has a maximum there."], "caution": "The crystal's structure or ground state is in some doubt; see the notes after the results.", "values": {"mean_charges_e": {"La": 1.23, "Ni": -1.27, "Ag": -1.22}, "charges_of_unlike_sites_e": {"La1": 1.18, "La2": 1.32, "La3": 1.24, "La4": 1.2, "Ag1": -1.26, "Ag2": -1.18, "Ag3": -1.22}, "mean_basin_volumes_Å3": {"La": 26.2, "Ni": 24.2, "Ag": 29.9}}, "structure": {"cell": {"a": 4.032, "b": 4.885, "c": 11.098}, "sites": [["La", "1a", 0, 0, 0], ["La", "1b", 0, 0.5, 0.3063], ["La", "1c", 0.5, 0, 0.5503], ["La", "1d", 0.5, 0.5, 0.8049], ["Ni", "1a", 0, 0, 0.7394], ["Ag", "1b", 0, 0.5, 0.594], ["Ag", "1c", 0.5, 0, 0.2375], ["Ag", "1d", 0.5, 0.5, 0.0884]], "relaxed_in": "r²SCAN", "starting_structure": "a guess, made by putting other elements into a known structure and scaling its cell"}, "ground_state": {"method": "r²SCAN", "program": "our DFT code", "energy_above_hull_meV_per_atom": 29, "magnetic_order": "ferromagnetic", "kind_of_order_is_decided_in_this_method": false}, "notes_on_the_results": {"notes": ["The remaining notes are on the crystal's structure and ground state.", "The magnetic order is undecided, since the lowest states are too close to rank with confidence. DFT often gives a metal weak moments that the real one lacks, so this one's may not be real."]}, "run_times": {"this_property": ["Our DFT code, r²SCAN single point with Bader charges (8 atoms, 432 k-points, spin-polarised): 67 s on 16 vCPUs (AMD EPYC)."]}}